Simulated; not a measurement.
{"material": "P6/mmm TiB₂(10-11) on Ia-3 In₂O₃(110)", "family": "metals on semiconductors and insulators", "design": {"substrate": "In2O3", "film": "TiB2", "fit": 1}, "method": "One abrupt interface between two stoichiometric slabs in vacuum, at 0 K, with the film strained to the substrate. Indices are on the axes of each space group's standard setting. Each crystal was relaxed beforehand in r²SCAN+rVV10 in VASP. The learned potential PET-MAD ranked its faces and endings, and with D3 chose the arrangement, and but for magnetic metals and some other magnets set the film's thinning and inner displacements and each slab's far face, which DFT holds as they are. r²SCAN+rVV10 in our DFT code (PAW, 480 eV, dipole correction) relaxed up to 6 Å on each side of the interface, and the same atoms of each slab alone, for up to three pairs of endings. The values are those of the pair with the highest work of separation less the cost of its two cuts, which is the potential's less what the bare slabs gain in DFT. Band edges are those of the unstrained bulk crystals in HSE06, plus any spin–orbit shift from r²SCAN in VASP, lined up by the atoms' potentials in each slab's middle, and followed to the interface along any field there.", "check_against_measurements": {"summary": "The barriers were compared with published measurements on 249 pairs, whatever face was measured and with a pair's two barriers related by its measured gap, and were 0.45 eV off for electrons and 0.53 for holes (root mean square), with the largest misses on wide gaps. Their differences between two substrates under one metal beat predicting none, though for electrons only narrowly without the gaps of over 5 eV, but those between two metals on one substrate didn't: they were 0.44 eV off against 0.38, though 70% of those measured at 0.2 eV or more had the right sign. The works were compared with those of 62 pairs, mostly from liquid drops on ceramics or glass and then raised by 28% (the median by which the solid metals' calculated surface energies exceed their liquids' measured surface tensions), and were 0.76 J/m² too high on average, most of all on nitrides, SiC and diamond, and their differences were worse than predicting none (1.04 against 0.54 J/m²). The dipole is unchecked. Where two metals' barriers were calculated to differ by 0.65 eV or more, the measured difference was typically a third of that, so a ranking of metals is the calculation's, and may not hold in real contacts. The 25 electron barriers that were calculated at 0.6 eV or less, with 1.5 eV or more for holes, were 0.5 eV too low on average. About a fifth of the library was added after this comparison: most of its magnets, ordered alloys and semimetals, every crystal of over 24 atoms, and those with Pr, Nd or a noble gas. Eleven electron barriers with those metals, seven of them Cr's, were then 0.77 eV off, or 0.43 without Cr on BN, which was 2.2 eV too low. Three more were stopped unfinished.", "properties": {"electron barrier": {"bar": "missed, with an error in a change of substrate of 0.63 eV, against a bar of 0.40 and 1.31 for predicting no change", "least_change_taken_as_resolved": "0.65 eV"}, "hole barrier": {"bar": "missed, with an error in a change of substrate of 0.80 eV, against a bar of 0.40 and 1.71 for predicting no change", "least_change_taken_as_resolved": "0.8 eV"}}, "failed": {"a barrier's change between two metals on one substrate": "an error of 0.44 eV, against a bar of 0.40 and 0.38 for predicting no change", "work of separation": "an error in a change of 1.04 J/m², against a bar of 0.45 and 0.54 for predicting no change"}}, "known_limit": "Against measurements of liquid metals on crystals with a gap, this method's works of separation did worse than predicting no change. They are those of ideal, clean faces, and can be many times the measured ones, above all on diamond, SiC and nitrides.", "warnings": ["Only those faces of In₂O₃ that have small cells were tried, so it may have one of lower energy.", "Nothing tests how far the two crystals would react in time, or whether this interface could be grown. Other faces, endings or oxygen contents can give very different values."], "caution": "Some of these results are doubtful; see the notes after them.", "substrate": {"formula": "In2O3", "space_group": "Ia-3", "lattice_lengths_A": [10.15, 10.15, 10.15], "face": "(110)", "cells_in_the_ending": 1, "outer_planes_before_relaxing": "InO₃, In₃O₂ at 0.4 Å, O at 0.6 Å, In₃O₃ at 2.0 Å", "on_the_relaxed_bare_face": "each element's outermost atom lies at a depth of 0.0 Å for O and 0.3 Å for In", "hse06_gap_eV": 2.6, "r2scan_rvv10_gap_without_spin_orbit_coupling_eV": 1.61, "spin_orbit_coupling_included": true, "bare_ionisation_energy_eV": 7.15, "bare_electron_affinity_eV": 4.54}, "film": {"formula": "TiB2", "space_group": "P6/mmm", "lattice_lengths_A": [3.026, 3.026, 3.219], "face": "(10-11)", "cells_in_the_ending": 1, "outer_planes_before_relaxing": "B, Ti at 0.3 Å, B at 0.7 Å, B at 2.0 Å", "on_the_relaxed_bare_face": "each element's outermost atom lies at a depth of 0.0 Å for B and 0.3 Å for Ti", "note": "The lattice lengths are the unstrained crystal's, and the bare levels the strained film's.", "bare_work_function_eV": 4.63}, "fit": "6 cells of TiB₂(10-11) on 1 of In₂O₃(110), with [1-210] along [1-1-1], in 72.9 Å² and 228 atoms; the film is strained by −0.2% and −3.2% in the plane and +0.5% along its normal", "values": {"electron_barrier_eV": -0.54, "hole_barrier_eV": 3.14, "work_of_separation_J_per_m2": 2.51, "shortest_distance_across_A": 1.42, "interface_dipole_eV": 0.63}, "standard_errors": {"electron_barrier_eV": 0.54, "hole_barrier_eV": 0.54, "interface_dipole_eV": 0.54}, "definitions": {"electron_barrier_eV": "The substrate's conduction edge less the Fermi level.", "hole_barrier_eV": "The Fermi level less the substrate's valence edge.", "work_of_separation_J_per_m2": "The energy to part the interface into two relaxed slabs, with the film still strained.", "shortest_distance_across_A": "The shortest distance between an atom of the substrate and one of the film.", "interface_dipole_eV": "How far joining raises the film's levels against the substrate's, from where a common vacuum level puts them.", "standard_errors": "Rough allowances for tied endings, a field in a slab, charge in r²SCAN's bands or a semimetal's gap on the k-mesh. They aren't statistical, and leave out the method's own error."}, "search": ["the learned potential PET-MAD, with D3's dispersion, relaxed 64 placings of 2 pairs of endings, and has a work of separation of 2.90 J/m² for this one", "In₂O₃ ends, before relaxing and in one cell of its face, in InO₃, In₃O₂ at 0.4 Å, O at 0.6 Å, In₃O₃ at 2.0 Å", "TiB₂ ends, before relaxing and in one cell of its face, in B, Ti at 0.3 Å, B at 0.7 Å, B at 2.0 Å"], "other_endings": ["in the same DFT with In₂O₃ ending in In₃O₃, InO₃ at 0.4 Å, InO₃ at 1.8 Å, In₃O₂ at 2.1 Å, which ranks 0.38 J/m² behind: electron barrier −0.37 eV, hole barrier 2.97 eV, dipole +0.50 eV and work of separation 2.13 J/m², with a bare ionisation energy of 7.11 eV for In₂O₃ and B–O nearest across (its joined cell's furthest atom, of O, moved 1.26 Å; less sure, for charge in r²SCAN's own bands, a negative barrier, a rearranged joined cell and the start of a reaction or of mixing)"], "bonding": "shortest distance across 1.42 Å (B–O, the film's atom first); contacts within 1.17 times their covalent radii and 0.7 Å of both atoms' shortest: B–O 4.1 per nm² at 1.42–1.47 Å, Ti–O 5.5 per nm² at 2.02–2.58 Å, B–In 2.7 per nm² at 2.20–2.36 Å, Ti–In 2.7 per nm² at 2.72–2.75 Å", "structure": {"cell_A": [[8.79, 0.0, 0.0], [-2.93, 8.288, 0.0], [0.0, 0.0, 46.08]], "symbols": "In O O O In In O O O In O O In O In In O In O O In O O O In In O O O In O O In O In In O In O O In O O O In In O O O In O O In O In In O In O O In O O O In In O O O In O O In O In In O In O O In O O O In In O O O In O O In O In In O In O O In O O O In In O O O In O O In O In In O In O O B Ti B B Ti B B Ti B B Ti B B Ti B B Ti B B Ti B B Ti B B Ti B B Ti B B Ti B B Ti B B Ti B B Ti B B Ti B B Ti B B Ti B B Ti B B Ti B B Ti B B Ti B B Ti B B Ti B B Ti B B Ti B B Ti B B Ti B B Ti B B Ti B B Ti B B Ti B B Ti B B Ti B B Ti B B Ti B B Ti B", "substrate_atoms": 120, "positions_from_the_learned_potential_A": [[4.8, 3.09, 6.91], [0.32, 7.02, 6.69], [0.9, 1.31, 6.7], [5.42, 1.06, 6.8], [7.55, 1.3, 7.0], [1.69, 5.52, 6.96], [5.0, 7.52, 6.98], [6.85, 3.38, 6.94], [3.66, 4.84, 6.87], [-1.68, 7.5, 7.13], [0.86, 4.15, 8.28], [3.6, 2.32, 8.43], [4.21, 0.16, 8.31], [6.55, 5.87, 8.56], [1.47, 2.08, 8.61], [4.42, 6.23, 8.55], [2.29, 6.6, 8.71], [-1.25, 4.02, 8.86], [-0.66, 1.9, 8.99], [2.13, 0.01, 8.96], [1.68, 5.04, 10.2], [5.02, 7.53, 10.26], [5.0, 0.76, 10.25], [3.89, 4.95, 10.27], [4.2, 2.84, 10.46], [-1.66, 6.98, 10.42], [6.28, 3.26, 10.52], [1.97, 2.92, 10.59], [-0.42, 5.16, 10.57], [7.11, 1.17, 10.68], [-0.69, 8.17, 11.89], [1.97, 6.18, 11.95], [4.2, 6.35, 11.97], [-0.43, 2.22, 12.15], [-1.47, 4.14, 12.21], [4.4, 0.0, 12.21], [6.29, 6.06, 12.27], [1.66, 1.93, 12.45], [3.89, 2.11, 12.47], [6.55, 0.11, 12.53], [-1.27, 7.11, 13.76], [6.29, 3.13, 13.84], [3.89, 5.39, 13.84], [-0.43, 5.05, 13.9], [1.66, 5.46, 14.0], [7.52, 1.31, 14.0], [1.97, 3.35, 14.1], [0.85, 7.53, 14.16], [0.85, 0.76, 14.17], [4.2, 3.25, 14.24], [3.78, 8.29, 15.47], [-2.24, 6.44, 15.54], [7.13, 4.28, 15.56], [3.62, 1.74, 15.73], [4.4, 6.22, 15.8], [1.47, 2.07, 15.8], [-0.69, 2.41, 15.86], [1.66, 8.15, 16.04], [2.24, 5.99, 16.06], [5.01, 4.15, 16.12], [7.52, 0.9, 17.35], [2.08, 3.39, 17.43], [-0.85, 4.9, 17.43], [0.96, 0.79, 17.49], [-1.66, 6.97, 17.59], [4.2, 2.83, 17.59], [0.43, 7.38, 17.69], [4.9, 7.04, 17.75], [5.43, 1.02, 17.76], [1.27, 5.32, 17.83], [5.17, 4.03, 19.06], [7.83, 2.04, 19.13], [1.27, 2.21, 19.15], [2.5, 6.37, 19.32], [4.4, 0.0, 19.39], [-1.47, 4.14, 19.39], [3.36, 1.92, 19.45], [4.59, 6.08, 19.63], [-1.97, 6.25, 19.65], [0.69, 4.26, 19.71], [4.59, 2.97, 20.94], [0.43, 7.27, 21.02], [0.96, 1.24, 21.02], [5.43, 0.9, 21.08], [7.52, 1.31, 21.18], [1.66, 5.46, 21.18], [4.9, 7.49, 21.28], [6.71, 3.39, 21.34], [3.78, 4.9, 21.34], [-1.66, 7.39, 21.42], [0.84, 4.16, 22.73], [3.63, 2.26, 22.7], [4.2, 0.14, 22.71], [6.52, 5.88, 22.97], [1.45, 2.07, 22.95], [4.38, 6.24, 22.95], [2.24, 6.58, 23.1], [-1.28, 3.99, 23.2], [8.09, 1.8, 23.3], [2.07, 0.01, 23.22], [1.65, 5.07, 24.56], [4.98, 7.4, 24.85], [4.99, 0.8, 24.73], [3.89, 4.91, 24.57], [4.29, 2.85, 24.63], [-1.68, 7.05, 24.71], [6.35, 3.23, 24.91], [2.12, 2.94, 24.9], [-0.48, 5.25, 24.99], [7.14, 1.08, 25.11], [2.25, 0.07, 25.9], [1.98, 6.09, 26.44], [4.18, 5.97, 26.41], [-0.33, 2.05, 26.44], [-1.26, 4.0, 26.51], [1.29, 8.09, 26.52], [-2.43, 6.91, 27.68], [1.73, 1.94, 26.67], [4.79, 2.78, 27.62], [6.2, 0.49, 27.21], [4.81, 4.4, 39.39], [3.34, 6.07, 39.08], [3.34, 3.76, 38.9], [3.34, 2.68, 37.43], [4.81, 4.47, 37.07], [4.81, 2.12, 36.76], [3.34, 5.18, 35.38], [3.34, 2.82, 35.06], [4.81, 4.62, 34.72], [4.81, 3.52, 33.36], [3.34, 5.31, 33.02], [3.34, 2.96, 32.69], [4.8, 6.01, 31.34], [4.79, 3.66, 31.0], [3.33, 5.46, 30.61], [3.32, 4.38, 29.23], [4.86, 6.18, 29.01], [4.79, 3.87, 28.56], [6.27, 0.25, 39.39], [4.81, 1.93, 39.08], [1.88, 7.9, 38.9], [1.88, 6.83, 37.43], [6.27, 0.33, 37.07], [3.34, 6.27, 36.76], [4.81, 1.03, 35.38], [1.88, 6.97, 35.06], [6.27, 0.47, 34.72], [3.34, 7.66, 33.36], [4.81, 1.17, 33.02], [1.88, 7.11, 32.68], [6.27, 1.87, 31.32], [3.35, 7.81, 30.98], [4.82, 1.32, 30.65], [4.82, 0.17, 29.34], [6.23, 1.98, 28.88], [3.39, 8.02, 28.48], [1.88, 4.4, 39.39], [0.41, 6.07, 39.08], [0.41, 3.76, 38.9], [0.41, 2.68, 37.43], [1.88, 4.47, 37.07], [1.88, 2.12, 36.76], [0.41, 5.18, 35.38], [0.41, 2.82, 35.06], [1.88, 4.62, 34.72], [1.88, 3.52, 33.36], [0.42, 5.31, 33.02], [0.41, 2.96, 32.69], [1.88, 6.01, 31.31], [1.87, 3.66, 31.0], [0.43, 5.45, 30.63], [0.41, 4.37, 29.2], [1.88, 6.15, 28.83], [1.87, 3.75, 28.67], [3.34, 0.25, 39.39], [1.88, 1.93, 39.08], [-1.05, 7.9, 38.9], [-1.05, 6.83, 37.43], [3.34, 0.33, 37.07], [0.41, 6.27, 36.76], [1.88, 1.03, 35.38], [-1.05, 6.97, 35.06], [3.34, 0.47, 34.72], [0.41, 7.66, 33.36], [1.88, 1.17, 33.03], [-1.05, 7.1, 32.69], [3.34, 1.87, 31.33], [0.42, 7.81, 31.0], [1.87, 1.3, 30.66], [1.9, 0.26, 29.27], [3.38, 2.02, 29.0], [0.43, 7.93, 28.69], [-1.05, 4.4, 39.39], [6.27, 6.07, 39.08], [6.27, 3.76, 38.9], [6.27, 2.68, 37.43], [-1.05, 4.47, 37.07], [7.74, 2.12, 36.76], [6.27, 5.18, 35.38], [6.27, 2.82, 35.06], [-1.05, 4.62, 34.72], [-1.05, 3.52, 33.36], [6.27, 5.31, 33.02], [6.27, 2.96, 32.69], [-1.04, 6.01, 31.32], [-1.06, 3.67, 30.99], [6.26, 5.46, 30.66], [6.24, 4.37, 29.32], [-1.08, 6.18, 28.99], [-1.1, 3.84, 28.68], [0.41, 0.25, 39.39], [7.74, 1.93, 39.08], [4.81, 7.9, 38.9], [4.81, 6.83, 37.43], [0.41, 0.33, 37.07], [6.27, 6.27, 36.76], [7.74, 1.03, 35.38], [4.81, 6.97, 35.06], [0.41, 0.47, 34.72], [-2.52, 7.66, 33.36], [7.74, 1.17, 33.03], [4.8, 7.11, 32.69], [0.41, 1.87, 31.33], [-2.51, 7.81, 31.02], [7.74, 1.3, 30.66], [7.76, 0.22, 29.29], [0.37, 2.04, 29.01], [-2.49, 7.99, 28.62]], "relaxed_positions_A": [[4.8, 3.09, 6.91], [0.32, 7.02, 6.69], [0.9, 1.31, 6.7], [5.42, 1.06, 6.8], [7.55, 1.3, 7.0], [1.69, 5.52, 6.96], [5.0, 7.52, 6.98], [6.85, 3.38, 6.94], [3.66, 4.84, 6.87], [-1.68, 7.5, 7.13], [0.86, 4.15, 8.28], [3.6, 2.32, 8.43], [4.21, 0.16, 8.31], [6.55, 5.87, 8.56], [1.47, 2.08, 8.61], [4.42, 6.23, 8.55], [2.29, 6.6, 8.71], [-1.25, 4.02, 8.86], [-0.66, 1.9, 8.99], [2.13, 0.01, 8.96], [1.68, 5.04, 10.2], [5.02, 7.53, 10.26], [5.0, 0.76, 10.25], [3.89, 4.95, 10.27], [4.2, 2.84, 10.46], [-1.66, 6.98, 10.42], [6.28, 3.26, 10.52], [1.97, 2.92, 10.59], [-0.42, 5.16, 10.57], [7.11, 1.17, 10.68], [-0.69, 8.17, 11.89], [1.97, 6.18, 11.95], [4.2, 6.35, 11.97], [-0.43, 2.22, 12.15], [-1.47, 4.14, 12.21], [4.4, 0.0, 12.21], [6.29, 6.06, 12.27], [1.66, 1.93, 12.45], [3.89, 2.11, 12.47], [6.55, 0.11, 12.53], [-1.27, 7.11, 13.76], [6.29, 3.13, 13.84], [3.89, 5.39, 13.84], [-0.43, 5.05, 13.9], [1.66, 5.46, 14.0], [7.52, 1.31, 14.0], [1.97, 3.35, 14.1], [0.85, 7.53, 14.16], [0.85, 0.76, 14.17], [4.2, 3.25, 14.24], [3.78, 8.29, 15.47], [-2.24, 6.44, 15.54], [7.13, 4.28, 15.56], [3.62, 1.74, 15.73], [4.4, 6.22, 15.8], [1.47, 2.07, 15.8], [-0.69, 2.41, 15.86], [1.66, 8.15, 16.04], [2.24, 5.99, 16.06], [5.01, 4.15, 16.12], [7.52, 0.9, 17.35], [2.08, 3.39, 17.43], [-0.85, 4.9, 17.43], [0.96, 0.79, 17.49], [-1.66, 6.97, 17.59], [4.2, 2.83, 17.59], [0.43, 7.38, 17.69], [4.9, 7.04, 17.75], [5.43, 1.02, 17.76], [1.27, 5.32, 17.83], [5.17, 4.03, 19.06], [7.83, 2.04, 19.13], [1.27, 2.21, 19.15], [2.5, 6.37, 19.32], [4.4, 0.0, 19.39], [-1.47, 4.14, 19.39], [3.36, 1.92, 19.45], [4.59, 6.08, 19.63], [-1.97, 6.25, 19.65], [0.69, 4.26, 19.71], [4.59, 2.97, 20.94], [0.43, 7.27, 21.02], [0.96, 1.24, 21.02], [5.43, 0.9, 21.08], [7.52, 1.31, 21.18], [1.66, 5.46, 21.18], [4.9, 7.49, 21.28], [6.71, 3.39, 21.34], [3.78, 4.9, 21.34], [-1.66, 7.39, 21.42], [0.84, 4.15, 22.71], [3.62, 2.26, 22.68], [4.2, 0.13, 22.72], [6.53, 5.88, 22.95], [1.45, 2.06, 22.97], [4.39, 6.24, 22.97], [2.24, 6.57, 23.07], [-1.28, 3.99, 23.21], [8.08, 1.78, 23.28], [2.06, 0.0, 23.21], [1.66, 5.06, 24.55], [4.97, 7.39, 24.86], [4.99, 0.78, 24.72], [3.9, 4.89, 24.57], [4.28, 2.84, 24.62], [-1.68, 7.04, 24.73], [6.34, 3.21, 24.89], [2.13, 2.93, 24.9], [-0.48, 5.22, 24.98], [7.14, 1.07, 25.12], [2.26, 0.1, 25.88], [2.02, 6.12, 26.37], [4.18, 5.95, 26.42], [-0.3, 2.05, 26.39], [-1.27, 3.97, 26.51], [1.28, 8.07, 26.52], [-2.44, 6.94, 27.71], [1.73, 1.94, 26.68], [4.78, 2.8, 27.66], [6.18, 0.52, 27.25], [4.8, 4.4, 39.44], [3.34, 6.07, 39.13], [3.34, 3.76, 38.96], [3.34, 2.69, 37.48], [4.8, 4.47, 37.12], [4.8, 2.12, 36.81], [3.34, 5.18, 35.44], [3.34, 2.83, 35.11], [4.8, 4.62, 34.77], [4.8, 3.52, 33.41], [3.34, 5.32, 33.06], [3.34, 2.97, 32.73], [4.79, 6.02, 31.37], [4.79, 3.67, 31.02], [3.33, 5.47, 30.66], [3.31, 4.39, 29.29], [4.85, 6.2, 29.05], [4.79, 3.91, 28.56], [6.27, 0.26, 39.44], [4.8, 1.93, 39.13], [1.87, 7.91, 38.96], [1.87, 6.83, 37.48], [6.27, 0.33, 37.12], [3.34, 6.27, 36.81], [4.8, 1.03, 35.44], [1.87, 6.97, 35.11], [6.27, 0.48, 34.77], [3.34, 7.67, 33.41], [4.81, 1.17, 33.07], [1.88, 7.11, 32.72], [6.27, 1.88, 31.36], [3.34, 7.83, 31.02], [4.81, 1.33, 30.68], [4.81, 0.16, 29.39], [6.22, 2.0, 28.9], [3.4, 8.02, 28.49], [1.87, 4.4, 39.44], [0.41, 6.07, 39.13], [0.41, 3.76, 38.96], [0.41, 2.69, 37.48], [1.87, 4.47, 37.12], [1.87, 2.12, 36.81], [0.41, 5.18, 35.44], [0.41, 2.83, 35.11], [1.87, 4.62, 34.77], [1.87, 3.52, 33.41], [0.41, 5.32, 33.07], [0.41, 2.97, 32.73], [1.87, 6.02, 31.35], [1.87, 3.68, 31.05], [0.42, 5.47, 30.66], [0.4, 4.39, 29.22], [1.87, 6.17, 28.94], [1.87, 3.77, 28.71], [3.34, 0.26, 39.44], [1.87, 1.93, 39.13], [-1.06, 7.91, 38.96], [-1.06, 6.83, 37.48], [3.34, 0.33, 37.12], [0.41, 6.27, 36.81], [1.87, 1.03, 35.44], [-1.06, 6.97, 35.11], [3.34, 0.48, 34.77], [0.41, 7.67, 33.41], [1.87, 1.17, 33.07], [-1.06, 7.11, 32.73], [3.33, 1.88, 31.37], [0.42, 7.82, 31.04], [1.87, 1.32, 30.68], [1.89, 0.28, 29.29], [3.38, 2.06, 29.04], [0.43, 7.95, 28.72], [-1.06, 4.4, 39.44], [6.27, 6.07, 39.13], [6.27, 3.76, 38.96], [6.27, 2.69, 37.48], [-1.06, 4.47, 37.12], [7.73, 2.12, 36.81], [6.27, 5.18, 35.44], [6.27, 2.83, 35.11], [-1.06, 4.62, 34.77], [-1.06, 3.52, 33.41], [6.27, 5.32, 33.06], [6.27, 2.97, 32.72], [-1.05, 6.02, 31.36], [-1.06, 3.69, 31.02], [6.26, 5.47, 30.69], [6.23, 4.37, 29.35], [-1.09, 6.21, 29.02], [-1.11, 3.84, 28.7], [0.41, 0.26, 39.44], [7.73, 1.93, 39.13], [4.8, 7.91, 38.96], [4.8, 6.83, 37.48], [0.41, 0.33, 37.12], [6.27, 6.27, 36.81], [7.73, 1.03, 35.44], [4.8, 6.97, 35.11], [0.41, 0.48, 34.77], [-2.52, 7.67, 33.41], [7.73, 1.18, 33.06], [4.8, 7.12, 32.73], [0.4, 1.88, 31.37], [-2.52, 7.82, 31.03], [7.73, 1.32, 30.68], [7.76, 0.24, 29.33], [0.35, 2.05, 29.06], [-2.5, 8.03, 28.62]], "largest_force_eV_per_A": 0.042}, "notes_on_the_results": {"warnings": ["The Fermi level has reached r²SCAN's own conduction band, whose carriers hold it back, so the barriers are less sure. The edges are read just behind the relaxed atoms.", "A negative barrier's size isn't reliable, since the edges were corrected after the charge had settled, and the k-mesh misses the band's extremum. It means that there is little or no barrier, and that the other is about the gap.", "The joined cell has rearranged, moving an atom of O in In₂O₃ by 1.4 Å, and another search could end elsewhere.", "The crystals have begun to react or mix, and the values include that. These atoms have lost at least half of their shortest bonds to their own crystal, and are bonded to the other: 2 O of In₂O₃ (from In to B)."]}, "run_times": ["structure search with the learned potential PET-MAD and D3 (228 atoms): 741 s on 16 vCPUs (AMD EPYC).", "r²SCAN+rVV10 potentials and edges of a bulk crystal in our DFT code (40 atoms): 42 s on 16 vCPUs (Intel Xeon).", "HSE06 band edges of a bulk crystal in our DFT code (40 atoms): 15 s on 60 vCPUs (AMD EPYC).", "r²SCAN+rVV10 relaxation of a slab in our DFT code, 5 runs (108 to 228 atoms): 57 to 309 s each on 16 vCPUs (AMD EPYC, Intel Xeon).", "r²SCAN+rVV10 single point of a slab in our DFT code, 2 runs (228 atoms): 189 to 256 s each on 60 vCPUs (Intel Xeon).", "r²SCAN+rVV10 single point of a slab in our DFT code, 3 runs (108 to 120 atoms): 112 to 267 s each on 16 vCPUs (Intel Xeon)."]}